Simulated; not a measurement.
{"reaction": "RuO4 + SiH3N(CH3)2 → RuO3(N(CH3)2)(SiH3O)", "what": "Addition in the gas: the Si–N(CH3)2 bond of SiH3N(CH3)2 adds across Ru=O, with N(CH3)2 going to Ru.", "about": "One reaction of two uncharged molecules in the gas. The first is a precursor for atomic layer or chemical vapour deposition, a fragment of one or the product of its earlier exchanges, and the other a co-reactant, etchant, by-product or radical that it may meet. Such reactions run where doses overlap, and are only analogues of those on a surface. The reaction was listed by rule, so the same pair may react faster in another way, and its molecules may never have been made. Each is taken as a monomer, though some, such as BH3 and many of Al's, dimerise. Formulas show which atoms are joined, and no multiple bonds.", "method": {"program": "PySCF 2.15.1, in Gaussian basis sets with density fitting. Elements beyond Kr have scalar-relativistic core potentials, and lighter ones no relativity.", "search": "The learned potential OrbMol-v2 searched each molecule's shapes, conformers and spins. It sought the path from random guesses with the bonds half made, and by drawing the free molecules together, and followed each saddle down on both sides. Isomers of one complex are taken to interconvert freely.", "structures": "The lowest few forms of each molecule and the lowest path's saddles were relaxed in ωB97X-D3(BJ), in def2-TZVP with def2-SVP on C and H. So were that path's intermediates, and the reactants' complex and the deepest one where the potential binds them by over 34 kJ/mol, in one whole spin. That functional also gave the harmonic vibrations (by finite differences), the dipoles, the Mayer bond orders and the Hirshfeld charges, whose free atoms are spherical, spin-restricted Hartree–Fock ones. A structure that is marked as repeated is ωB97X-V's instead, as are its vibrations.", "energies": "Single points on those structures in def2-TZVPD, with no counterpoise correction. ωB97M-V is the main method, and each molecule has the spin that is lowest in it. Open shells are unrestricted, and so is a singlet saddle, pair's complex or molecule with a partly filled d shell, where ωB97X-D3(BJ) finds that lower. Those states were tested for stability only in that functional, from which the others start. The d⁰ molecules of Cr, Ru and Os were tested too, unless a doubt says otherwise, but are taken as open shells only where all four functionals prefer that by 8 kJ/mol or more, since exact exchange favours it. Other singlet molecules are restricted and untested. r²SCAN has no exact exchange, and usually puts barriers too low. Spin–orbit coupling is left out, but for the levels of free O, OH and halogen atoms, which are from separate first-order PBE0 runs in our DFT code.", "thermal_terms": "Ideal gases at 1 bar, of rigid rotors with unscaled harmonic vibrations, each in one conformer. The entropy of modes under about 100 cm⁻¹ is damped by Grimme's formula. All the methods share these terms."}, "known_errors": ["Against measurements on small molecules, ωB97M-V missed three of our five marks. Its reaction enthalpies are off by 7 kJ/mol on average (8%) in 27 cases with no transition metal, which passed, and by 20 (24%) in 14 with one, which missed. Its 16 rates of abstraction are off threefold on average, which passed. Its 12 other rates are off twentyfold, and their changes between like cases by 106%, which missed. The worst are its only two of transition metals: Ti(NMe2)4 with NH3 is ten million times too slow, for no known reason, and Fe(CO)4 with H2, which changes spin, 20,000 times too fast. Its 20 activation energies are off by 7 kJ/mol (42%), which missed. In that order CCSD(T), which lacks that Ti case, is off by 6%, 16%, elevenfold, eightfold and 21%. Four more cases have no calculated rate. Nearly all the rates are of silanes and germanes, and none is of Mo, W, Ru, Rh or Ir, nor of an exchange between centres, a silylation, an addition to an oxo or a transfer of O.", "In 47 random cases with a rate, most of them small, a separate search from other random starts gave one over ten times higher in 1 (2%), by 300,000 times, and over ten times lower in 2.", "DFT refines only the potential's lowest saddle for a stage, unless that fails. "], "molecules": {"RuO4": {"spin": "singlet", "charges_e": ["Ru +1.07"], "dipole_D": 0.0, "symmetry_number": 12}, "SiH3N(CH3)2": {"spin": "singlet", "reacting_bonds": ["Si–N 1.72 Å, order 1.11"], "charges_e": ["Si +0.34"], "dipole_D": 1.06, "symmetry_number": 1}, "RuO3(N(CH3)2)(SiH3O)": {"search": "This form is from a further search, which left its closed shell free to open. It's 75 kJ/mol under the first search's in ωB97M-V, from which the path was sought.", "spin": "triplet", "other_spins_over_it_kJ_mol": {"singlet, as one determinant that mixes spins (⟨S²⟩ is 1.24 in ωB97M-V), so the pure spin's gap can be twice this": {"ωB97M-V": 0.5, "PW6B95-D3(BJ)": -0.3, "PBE0-D3(BJ)": -0.1, "r²SCAN-D4": -4.0}}, "reacting_bonds": ["Ru–N 2.16 Å, order 0.47", "Si–O 1.64 Å, order 1.11"], "charges_e": ["Ru +0.88", "Si +0.34"], "dipole_D": 6.83, "symmetry_number": 1}}, "the_parted_bond_in_the_product": "Si–N 5.13 Å, order 0.00", "reaction_enthalpy_at_298_K_kJ_mol": {"ωB97M-V": -61.5, "PW6B95-D3(BJ)": -52.4, "PBE0-D3(BJ)": -48.1, "r²SCAN-D4": -28.5, "range": "33.0 kJ/mol, 69% of their mean size", "signs": "agree"}, "of_which_zero_point_kJ_mol": -4.6, "reaction_entropy_at_298_K_J_mol_K": -121.8, "ωB97M-V_reaction_free_energy_at_1_bar_kJ_mol": {"100 °C": -14.8, "200 °C": -1.1, "300 °C": 12.5, "400 °C": 25.9}, "paths": [{"whole_spin": "singlet", "tries": 192, "path": "The lowest found, which DFT didn't confirm whole, so it has no rate. A lower one may exist.", "stages": [{"no_saddle_in_DFT": "The potential has one between the reactants' complex and an intermediate with both the old and the new bonds. DFT converged one from it, but its descents didn't reach those minima.", "electronic_energy_of_the_potentials_saddle_over_the_free_reactants_kJ_mol": {"ωB97M-V": -12.6, "PW6B95-D3(BJ)": -18.0, "PBE0-D3(BJ)": -13.2, "r²SCAN-D4": -23.3, "range": "10.7 kJ/mol, 64% of their mean size", "signs": "agree"}}, {"repeated": "So it was repeated in ωB97X-V, which gave any structure and vibrations here.", "no_saddle_in_DFT": "The potential has one between an intermediate with both the old and the new bonds and the product. DFT converged no saddle from it.", "electronic_energy_of_the_potentials_saddle_over_the_free_reactants_kJ_mol": {"ωB97M-V": 82.3, "PW6B95-D3(BJ)": 67.3, "PBE0-D3(BJ)": 75.3, "r²SCAN-D4": 59.4, "range": "22.9 kJ/mol, 32% of their mean size", "signs": "agree"}}], "lowest_complexes_found": [{"what": "the reactants' complex", "enthalpy_over_the_free_reactants_at_298_K_kJ_mol": {"ωB97M-V": -23.6, "PW6B95-D3(BJ)": -24.9, "PBE0-D3(BJ)": -22.1, "r²SCAN-D4": -27.0, "range": "4.9 kJ/mol, 20% of their mean size", "signs": "agree"}, "entropy_at_298_K_J_mol_K": -147.2, "parting": ["Si–N 1.74 Å, order 0.98"], "forming": ["Ru–N 2.91 Å, order 0.12", "Si–O 3.12 Å, order 0.00"], "charge_on_the_first_reactants_atoms_e": -0.02}]}], "doubts": ["Some of these results are doubtful; see the notes after them."], "notes_on_the_results": {"doubts": ["RuO3(N(CH3)2)(SiH3O) mixes spins (⟨S²⟩ is 2.26 in ωB97M-V, for 2), so one determinant describes it poorly, and nothing was projected out.", "RuO3(N(CH3)2)(SiH3O) is lower as a singlet in r²SCAN-D4 (4 kJ/mol), but every method's values are for the triplet.", "In ωB97X-D3(BJ) RuO3(N(CH3)2)(SiH3O) has a singlet form at least 102 kJ/mol lower, in which a new N–O bond has formed, so it may not last.", "RuO3(N(CH3)2)(SiH3O) is taken as an open shell, in which its ligands have given the metal an electron. Exact exchange favours that. "]}, "run_times": ["search over shapes, conformers and spins, with the learned potential OrbMol-v2, 3 runs (5 to 18 atoms): 20 to 111 s each on 4 vCPUs (AMD EPYC, Intel Xeon).", "ωB97X-D3(BJ) relaxations and vibrations, and single points in four functionals, in PySCF, 2 runs (5 atoms): 175 to 1,691 s each on 8 vCPUs (AMD EPYC).", "ωB97X-D3(BJ) relaxations and vibrations, and single points in four functionals, in PySCF (13 atoms): 245 s on 4 vCPUs (AMD EPYC).", "ωB97X-D3(BJ) relaxations and vibrations, and single points in four functionals, in PySCF, 3 runs (18 atoms): 3,325 to 6,758 s each on 16 vCPUs (AMD EPYC, Intel Xeon).", "search for a reaction's path, with the learned potential OrbMol-v2, 2 runs (18 atoms): 559 to 814 s each on 16 vCPUs (AMD EPYC, Intel Xeon).", "ωB97X-D3(BJ) saddle search and vibrations, and single points in four functionals, in PySCF, 2 runs (18 atoms): 8,475 to 11,466 s each on 16 vCPUs (AMD EPYC).", "ωB97X-V saddle search and vibrations, and single points in four functionals, in PySCF (18 atoms): 31,903 s on 32 vCPUs (Intel Xeon).", "ωB97X-D3(BJ) relaxation of a complex, its vibrations, and single points in four functionals, in PySCF (18 atoms): 1,600 s on 16 vCPUs (AMD EPYC).", "CCSD(T) in a triple-zeta basis, and MP2 in that and a quadruple-zeta one, in PySCF, 2 runs (5 to 13 atoms): 329 to 349 s each on 8 vCPUs (AMD EPYC)."]}